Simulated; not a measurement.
{"material": "P3₁21 GeO₂(10-11) on F-43m AlSb(110)", "family": "junctions of semiconductors and insulators", "design": {"substrate": "AlSb", "film": "GeO2 P3_121", "fit": 1}, "method": "One abrupt interface between two stoichiometric slabs in vacuum, at 0 K, with the film strained to the substrate. Indices are on the axes of each space group's standard setting. Each crystal was relaxed beforehand in r²SCAN+rVV10 in VASP. The learned potential PET-MAD ranked its faces and endings, and with D3 chose the arrangement, and but for magnetic metals and some other magnets set the film's thinning and inner displacements and each slab's far face, which DFT holds as they are. r²SCAN+rVV10 in our DFT code (PAW, 480 eV, dipole correction) relaxed up to 6 Å on each side of the interface, and the same atoms of each slab alone, for up to three pairs of endings. The values are those of the pair with the highest work of separation less the cost of its two cuts, which is the potential's less what the bare slabs gain in DFT. That pair's bare film is then compared, by its shape, with a table, made once beforehand, of the substrates that this library's calculations relaxed for the same cut of its face. Here the most like of them lies clearly above the lowest in a cell that tiles this one, of those with no more paired anions. So the film is also started from that lowest slab, strained to fit, and relaxed and run in the same way as the search's. It ends 0.40 J/m² lower, so the work of separation, the film's bare levels and the dipole are that film's. The field that carries the film's band edges to the interface in the joined cell is still fitted with the search's own film. Band edges are those of the unstrained bulk crystals in HSE06, plus any spin–orbit shift, lined up by the atoms' potentials in each slab's middle, and followed to the interface along any field there. The spin–orbit shifts of AlSb and GeO₂ are from r²SCAN in VASP.", "check_against_measurements": {"summary": "The valence offsets were compared with published measurements on 103 pairs, whatever face was measured, and the conduction offsets on 40, many of them derived from measured gaps. They were 0.91 and 0.93 eV off (root mean square). Half of the valence offsets were within 0.38 eV, but 19 missed by over 1 eV, and the worst by 3.9 eV. Sorted afterwards, those with a face that is said to be made neutral by a partly filled plane, or with a warning of a field, did no better than predicting no change, and those with a gap of over 6 eV were about 1.2 eV off. The work and the dipole are unchecked. About a fifth of the library was added after this comparison: most of its magnets, ordered alloys and semimetals, every crystal of over 24 atoms, and those with Pr, Nd or a noble gas.", "properties": {"valence offset": {"bar": "missed, with a mean error in a change of 0.92 eV, against a bar of 0.35 and 1.76 for predicting no change", "least_change_taken_as_resolved": "0.95 eV"}, "conduction offset": {"bar": "missed, with a mean error in a change of 0.70 eV, against a bar of 0.35 and 1.42 for predicting no change", "least_change_taken_as_resolved": "0.95 eV"}}}, "known_limit": "Our DFT code often warns that a k-mesh, which is shifted off Γ, lacks the crystal's symmetry. For 107 bulk crystals with that warning, the HSE06 gaps were within 0.1 eV of VASP's. Its effect on the slabs is untested.", "warnings": ["Nothing tests how far the two crystals would react in time, or whether this interface could be grown. Other faces, endings or oxygen contents can give very different values."], "caution": "Some of these results are doubtful; see the notes after them.", "substrate": {"formula": "AlSb", "space_group": "F-43m", "lattice_lengths_A": [6.165, 6.165, 6.165], "face": "(110)", "cells_in_the_ending": 1, "outer_planes_before_relaxing": "AlSb, AlSb at 2.2 Å", "on_the_relaxed_bare_face": "each element's outermost atom lies at a depth of 0.0 Å for Sb and 0.8 Å for Al", "hse06_gap_eV": 1.55, "r2scan_rvv10_gap_without_spin_orbit_coupling_eV": 1.45, "spin_orbit_coupling_included": true, "bare_ionisation_energy_eV": 5.07, "bare_electron_affinity_eV": 3.52}, "film": {"formula": "GeO2", "space_group": "P3_121", "lattice_lengths_A": [4.927, 4.927, 5.651], "face": "(10-11)", "cells_in_the_ending": 1, "outer_planes_before_relaxing": "O, GeO at 0.9 Å, GeO₂ at 1.3 Å, GeO at 1.8 Å", "on_the_relaxed_bare_face": "each element's outermost atom lies at a depth of 0.0 Å for O and 1.1 Å for Ge", "note": "The lattice lengths are the unstrained crystal's, and the bare levels the strained film's.", "hse06_gap_eV": 5.43, "r2scan_rvv10_gap_without_spin_orbit_coupling_eV": 4.14, "spin_orbit_coupling_included": true, "bare_ionisation_energy_eV": 9.49, "bare_electron_affinity_eV": 4.06}, "fit": "3 cells of GeO₂(10-11) on 4 of AlSb(110), with [2-1-1-3] along [1-1-2], in 107.5 Å² and 250 atoms; the film is strained by +2.2% and +0.5% in the plane and −0.5% along its normal", "values": {"valence_offset_eV": -3.6, "conduction_offset_eV": 0.28, "work_of_separation_J_per_m2": 1.09, "shortest_distance_across_A": 1.74, "interface_dipole_eV": 0.82, "alignment": "straddling (type I), with the lower conduction edge in AlSb and the higher valence edge in AlSb"}, "standard_errors": {"valence_offset_eV": 0.08, "conduction_offset_eV": 0.08, "interface_dipole_eV": 0.08}, "definitions": {"valence_offset_eV": "The film's valence edge less the substrate's.", "conduction_offset_eV": "The film's conduction edge less the substrate's.", "work_of_separation_J_per_m2": "The energy to part the interface into two relaxed slabs, with the film still strained.", "shortest_distance_across_A": "The shortest distance between an atom of the substrate and one of the film.", "interface_dipole_eV": "How far joining raises the film's levels against the substrate's, from where a common vacuum level puts them.", "standard_errors": "Rough allowances for tied endings, a field in a slab, charge in r²SCAN's bands or a semimetal's gap on the k-mesh. They aren't statistical, and leave out the method's own error."}, "search": ["the learned potential PET-MAD, with D3's dispersion, relaxed 32 placings, and has a work of separation of 1.44 J/m² for this one, against its own bare slabs", "AlSb ends, before relaxing and in one cell of its face, in AlSb, AlSb at 2.2 Å", "GeO₂ ends, before relaxing and in one cell of its face, in O, GeO at 0.9 Å, GeO₂ at 1.3 Å, GeO at 1.8 Å", "GeO₂ is chiral, and the search may have laid it in either hand"], "other_endings": [], "bonding": "shortest distance across 1.74 Å (O–Al, the film's atom first); contacts within 1.17 times their covalent radii and 0.7 Å of both atoms' shortest: O–Al 4.7 per nm² at 1.74–1.86 Å, Ge–Al 0.9 per nm² at 2.49 Å, Ge–Sb 1.9 per nm² at 2.59–2.80 Å", "structure": {"cell_A": [[4.359, 6.165, 0.0], [-13.078, 6.165, 0.0], [0.0, 0.0, 57.6]], "symbols": "Al Sb Al Sb Al Sb Al Sb Al Sb Al Sb Al Sb Al Sb Al Sb Al Sb Al Sb Al Sb Al Sb Al Sb Al Sb Al Sb Al Sb Al Sb Al Sb Al Sb Al Sb Al Sb Al Sb Al Sb Al Sb Al Sb Al Sb Al Sb Al Sb Al Sb Al Sb Al Sb Al Sb Al Sb Al Sb Al Sb Al Sb Al Sb Al Sb Al Sb Al Sb Al Sb Al Sb Al Sb O O Ge O Ge O Ge O O O O Ge O Ge O Ge O O O O Ge O Ge O Ge O O O O Ge O Ge O Ge O O O O Ge O Ge O Ge O O O O Ge O Ge O Ge O O O O Ge O Ge O Ge O O O O Ge O Ge O Ge O O O O Ge O Ge O Ge O O O O Ge O Ge O Ge O O O O Ge O Ge O Ge O O O O Ge O Ge O Ge O O O O Ge O Ge O Ge O O O O Ge O Ge O Ge O O O O Ge O Ge O Ge O O O O Ge O Ge O Ge O O O O Ge O Ge O Ge O O O O Ge O Ge O Ge O O", "substrate_atoms": 88, "positions_from_the_learned_potential_A": [[-8.73, 6.65, 8.08], [-6.54, 7.9, 7.27], [-6.54, 9.22, 9.6], [-8.72, 10.77, 9.74], [-8.72, 6.19, 11.9], [-6.54, 7.74, 11.85], [-6.54, 9.25, 14.06], [-8.72, 10.79, 14.06], [-8.72, 6.17, 16.24], [-6.54, 7.71, 16.24], [-6.54, 9.25, 18.42], [-8.72, 10.79, 18.42], [-8.72, 6.17, 20.6], [-6.54, 7.71, 20.6], [-6.54, 9.25, 22.77], [-8.72, 10.79, 22.77], [-8.76, 6.27, 24.81], [-6.51, 7.66, 24.86], [-6.65, 9.33, 26.89], [-8.76, 10.84, 27.3], [-8.06, 6.0, 29.84], [-6.38, 7.93, 29.06], [-4.37, 6.65, 8.08], [-2.18, 7.9, 7.27], [-2.18, 9.22, 9.6], [-8.72, 4.61, 9.74], [-4.36, 6.19, 11.9], [-2.18, 7.74, 11.85], [-2.18, 9.25, 14.06], [-8.72, 4.62, 14.06], [-4.36, 6.17, 16.24], [-2.18, 7.71, 16.24], [-6.54, 3.08, 18.42], [-8.72, 4.62, 18.42], [-4.36, 6.17, 20.6], [-2.18, 7.71, 20.6], [-6.54, 3.08, 22.77], [-8.72, 4.62, 22.77], [-4.29, 6.19, 24.95], [-2.11, 7.73, 25.1], [-6.61, 3.58, 27.02], [-8.93, 4.85, 26.99], [-4.2, 6.53, 29.14], [-1.96, 7.77, 28.62], [-0.01, 0.49, 8.08], [-10.9, 7.9, 7.27], [-10.9, 9.22, 9.6], [0.0, 4.61, 9.74], [-0.0, 0.02, 11.9], [-10.9, 7.74, 11.85], [2.18, 3.08, 14.06], [0.0, 4.62, 14.06], [-0.0, 0.0, 16.24], [-10.9, 7.71, 16.24], [2.18, 3.08, 18.42], [0.0, 4.62, 18.42], [4.36, 6.17, 20.6], [-10.9, 7.71, 20.6], [2.18, 3.08, 22.77], [0.0, 4.62, 22.77], [4.3, 6.09, 25.03], [-10.98, 7.68, 24.87], [-10.7, 9.02, 27.14], [0.11, 4.37, 27.22], [-8.4, 12.15, 30.22], [-10.36, 6.84, 28.78], [-0.01, 6.65, 8.08], [-2.18, 1.73, 7.27], [-2.18, 3.06, 9.6], [-4.36, 4.61, 9.74], [-0.0, 6.19, 11.9], [-2.18, 1.57, 11.85], [-2.18, 3.08, 14.06], [-4.36, 4.62, 14.06], [-0.0, 6.17, 16.24], [-2.18, 1.54, 16.24], [-2.18, 3.08, 18.42], [-4.36, 4.62, 18.42], [0.0, 6.17, 20.6], [-2.18, 1.54, 20.6], [-2.18, 3.08, 22.77], [-4.36, 4.62, 22.77], [0.03, 6.04, 25.07], [-2.21, 1.51, 24.95], [-2.15, 2.97, 27.18], [-4.24, 4.71, 27.17], [-0.04, 6.03, 29.3], [-2.01, 1.14, 29.13], [-2.58, 7.32, 50.33], [-5.44, 7.67, 49.62], [0.51, 6.31, 48.25], [-5.23, 4.25, 49.05], [-3.71, 7.61, 49.17], [-7.49, 5.78, 48.51], [-6.76, 7.38, 48.59], [-0.6, 5.03, 48.17], [-3.83, 6.54, 47.71], [-6.42, 7.71, 46.89], [-6.3, 4.19, 46.3], [-3.41, 7.01, 46.11], [-1.66, 7.13, 45.88], [-4.55, 4.2, 45.66], [-4.05, 8.47, 45.4], [-0.54, 5.97, 45.25], [-4.13, 5.78, 45.09], [-7.36, 7.23, 44.31], [-0.06, 6.24, 43.61], [-2.64, 6.88, 42.83], [-6.99, 7.63, 42.65], [-5.26, 7.79, 42.42], [-0.98, 6.83, 42.26], [-4.79, 5.02, 42.13], [-4.09, 6.6, 41.9], [-7.7, 6.34, 41.7], [-0.76, 5.74, 40.92], [-3.62, 6.8, 40.22], [-6.2, 7.44, 39.44], [-0.38, 6.13, 39.26], [-5.92, 4.24, 39.03], [-4.55, 7.39, 38.87], [-1.09, 7.64, 38.74], [-7.65, 7.17, 38.51], [-1.09, 4.85, 38.31], [-4.32, 6.3, 37.54], [-7.18, 7.37, 36.83], [0.4, 5.87, 36.03], [-3.96, 6.68, 35.86], [-2.24, 6.84, 35.61], [-5.21, 3.84, 35.49], [-4.67, 8.18, 35.3], [-1.08, 5.62, 35.14], [-4.69, 5.41, 34.94], [-7.79, 6.91, 34.19], [-0.57, 5.73, 33.47], [-3.12, 6.2, 32.58], [-7.3, 7.45, 32.62], [-5.6, 7.37, 32.27], [-1.45, 6.3, 32.09], [-5.53, 4.65, 32.04], [-4.56, 6.08, 31.56], [-1.2, 7.99, 31.57], [-0.91, 5.42, 30.68], [0.33, 3.21, 50.33], [-2.53, 3.56, 49.62], [-9.66, 8.37, 48.25], [2.04, 6.31, 49.05], [-0.81, 3.5, 49.17], [-0.22, 7.83, 48.51], [-3.86, 3.27, 48.59], [-10.78, 7.09, 48.17], [-0.92, 2.43, 47.71], [-3.51, 3.6, 46.89], [0.96, 6.25, 46.3], [-0.5, 2.9, 46.11], [1.25, 3.02, 45.88], [2.71, 6.26, 45.66], [-1.15, 4.36, 45.4], [-10.71, 8.02, 45.25], [-1.23, 1.67, 45.09], [-4.46, 3.12, 44.31], [-10.23, 8.3, 43.61], [0.27, 2.77, 42.83], [-4.08, 3.52, 42.65], [-2.35, 3.68, 42.42], [1.92, 2.72, 42.26], [-1.89, 0.91, 42.13], [-1.18, 2.49, 41.9], [-0.43, 8.4, 41.7], [-10.93, 7.79, 40.92], [-0.71, 2.69, 40.22], [-3.3, 3.33, 39.44], [-10.55, 8.19, 39.26], [1.35, 6.3, 39.03], [-1.64, 3.28, 38.87], [1.81, 3.53, 38.74], [-4.75, 3.06, 38.51], [-11.26, 6.9, 38.31], [-1.41, 2.19, 37.54], [-4.28, 3.26, 36.83], [-9.83, 8.01, 35.92], [-1.09, 2.57, 35.86], [0.62, 2.75, 35.54], [2.06, 5.86, 35.47], [-1.84, 4.07, 35.39], [-11.29, 7.73, 35.01], [-1.8, 1.28, 34.93], [-4.96, 2.72, 34.17], [-11.0, 7.87, 33.29], [-0.59, 2.47, 32.44], [-4.81, 3.13, 32.49], [-3.14, 3.34, 32.0], [1.1, 2.36, 32.0], [1.54, 6.76, 32.26], [-2.05, 2.04, 31.56], [1.69, 3.93, 31.51], [-11.85, 7.47, 30.58], [-9.85, 5.26, 50.33], [-8.35, 11.78, 49.62], [-6.75, 4.26, 48.25], [-8.14, 8.36, 49.05], [-10.98, 5.55, 49.17], [-10.39, 9.89, 48.51], [3.41, 5.32, 48.59], [-3.51, 9.14, 48.17], [-6.74, 10.65, 47.71], [3.75, 5.66, 46.89], [-9.21, 8.3, 46.3], [-6.31, 11.12, 46.11], [-8.92, 5.08, 45.88], [-7.46, 8.31, 45.66], [-11.32, 6.42, 45.4], [-7.81, 3.91, 45.25], [-7.04, 9.89, 45.09], [2.81, 5.18, 44.31], [-7.32, 4.19, 43.61], [-9.9, 4.82, 42.83], [3.19, 5.57, 42.65], [-8.16, 11.9, 42.42], [-8.25, 4.78, 42.26], [-7.7, 9.13, 42.13], [-7.0, 10.72, 41.9], [2.47, 4.29, 41.7], [-3.66, 9.85, 40.92], [-6.53, 10.91, 40.22], [-9.11, 11.55, 39.44], [-7.64, 4.08, 39.26], [-8.82, 8.35, 39.03], [-7.45, 11.5, 38.87], [-8.36, 5.58, 38.74], [2.52, 5.11, 38.51], [-4.0, 8.96, 38.31], [-7.23, 10.41, 37.54], [2.99, 5.31, 36.83], [-6.9, 3.89, 35.96], [-6.86, 10.82, 35.87], [-9.51, 4.79, 35.46], [-8.13, 7.99, 35.52], [-11.95, 6.14, 35.35], [-3.97, 9.75, 35.02], [-7.58, 9.53, 34.93], [2.4, 4.77, 34.14], [-7.8, 3.72, 33.32], [-5.88, 10.39, 32.08], [2.4, 5.23, 32.45], [-9.15, 11.7, 31.71], [-8.53, 4.4, 31.91], [-8.05, 8.88, 31.98], [-7.12, 9.94, 30.85], [-8.18, 6.2, 31.67], [-8.06, 4.24, 30.22]], "relaxed_positions_A": [[-8.73, 6.65, 8.08], [-6.54, 7.9, 7.27], [-6.54, 9.22, 9.6], [-8.72, 10.77, 9.74], [-8.72, 6.19, 11.9], [-6.54, 7.74, 11.85], [-6.54, 9.25, 14.06], [-8.72, 10.79, 14.06], [-8.72, 6.17, 16.24], [-6.54, 7.71, 16.24], [-6.54, 9.25, 18.42], [-8.72, 10.79, 18.42], [-8.72, 6.17, 20.6], [-6.54, 7.71, 20.6], [-6.54, 9.25, 22.77], [-8.72, 10.79, 22.77], [-8.77, 6.26, 24.81], [-6.52, 7.66, 24.86], [-6.7, 9.3, 26.9], [-8.79, 10.83, 27.33], [-8.1, 5.99, 29.81], [-6.4, 7.94, 29.11], [-4.37, 6.65, 8.08], [-2.18, 7.9, 7.27], [-2.18, 9.22, 9.6], [-8.72, 4.61, 9.74], [-4.36, 6.19, 11.9], [-2.18, 7.74, 11.85], [-2.18, 9.25, 14.06], [-8.72, 4.62, 14.06], [-4.36, 6.17, 16.24], [-2.18, 7.71, 16.24], [-6.54, 3.08, 18.42], [-8.72, 4.62, 18.42], [-4.36, 6.17, 20.6], [-2.18, 7.71, 20.6], [-6.54, 3.08, 22.77], [-8.72, 4.62, 22.77], [-4.3, 6.19, 24.96], [-2.11, 7.73, 25.11], [-6.62, 3.59, 27.05], [-8.96, 4.83, 26.99], [-4.22, 6.54, 29.15], [-1.94, 7.73, 28.6], [-0.01, 0.49, 8.08], [-10.9, 7.9, 7.27], [-10.9, 9.22, 9.6], [0.0, 4.61, 9.74], [-0.0, 0.02, 11.9], [-10.9, 7.74, 11.85], [2.18, 3.08, 14.06], [0.0, 4.62, 14.06], [0.0, 0.0, 16.24], [-10.9, 7.71, 16.24], [2.18, 3.08, 18.42], [0.0, 4.62, 18.42], [4.36, 6.17, 20.6], [-10.9, 7.71, 20.6], [2.18, 3.08, 22.77], [0.0, 4.62, 22.77], [4.3, 6.06, 25.05], [-10.99, 7.67, 24.86], [-10.67, 9.0, 27.12], [0.12, 4.36, 27.22], [-8.36, 12.15, 30.21], [-10.38, 6.81, 28.77], [-0.01, 6.65, 8.08], [-2.18, 1.73, 7.27], [-2.18, 3.06, 9.6], [-4.36, 4.61, 9.74], [-0.0, 6.19, 11.9], [-2.18, 1.57, 11.85], [-2.18, 3.08, 14.06], [-4.36, 4.62, 14.06], [0.0, 6.17, 16.24], [-2.18, 1.54, 16.24], [-2.18, 3.08, 18.42], [-4.36, 4.62, 18.42], [0.0, 6.17, 20.6], [-2.18, 1.54, 20.6], [-2.18, 3.08, 22.77], [-4.36, 4.62, 22.77], [0.05, 6.05, 25.07], [-2.19, 1.51, 24.96], [-2.15, 2.97, 27.19], [-4.23, 4.71, 27.18], [0.01, 6.0, 29.34], [-1.96, 1.15, 29.17], [-2.59, 7.33, 50.31], [-5.45, 7.69, 49.6], [0.51, 6.33, 48.23], [-5.24, 4.27, 49.03], [-3.72, 7.62, 49.16], [-7.49, 5.79, 48.49], [-6.77, 7.39, 48.57], [-0.61, 5.05, 48.15], [-3.84, 6.55, 47.69], [-6.43, 7.73, 46.87], [-6.31, 4.21, 46.28], [-3.41, 7.03, 46.09], [-1.67, 7.15, 45.86], [-4.56, 4.22, 45.64], [-4.06, 8.49, 45.38], [-0.55, 5.98, 45.23], [-4.14, 5.8, 45.07], [-7.37, 7.25, 44.29], [-0.06, 6.26, 43.59], [-2.65, 6.89, 42.81], [-6.99, 7.64, 42.63], [-5.27, 7.81, 42.4], [-0.99, 6.85, 42.24], [-4.8, 5.04, 42.11], [-4.1, 6.62, 41.88], [-7.71, 6.36, 41.68], [-0.76, 5.75, 40.91], [-3.63, 6.82, 40.21], [-6.21, 7.46, 39.42], [-0.39, 6.15, 39.24], [-5.92, 4.26, 39.01], [-4.55, 7.41, 38.86], [-1.1, 7.65, 38.73], [-7.66, 7.18, 38.49], [-1.1, 4.87, 38.29], [-4.33, 6.32, 37.52], [-7.19, 7.38, 36.82], [0.39, 5.89, 36.04], [-3.97, 6.7, 35.84], [-2.24, 6.85, 35.63], [-5.23, 3.84, 35.47], [-4.69, 8.21, 35.31], [-1.08, 5.64, 35.14], [-4.72, 5.42, 34.93], [-7.8, 6.9, 34.18], [-0.56, 5.74, 33.48], [-3.1, 6.21, 32.62], [-7.3, 7.44, 32.6], [-5.59, 7.35, 32.33], [-1.44, 6.29, 32.09], [-5.53, 4.65, 32.03], [-4.54, 6.08, 31.57], [-1.19, 7.98, 31.58], [-0.9, 5.4, 30.69], [0.32, 3.22, 50.31], [-2.54, 3.58, 49.6], [-9.67, 8.38, 48.23], [2.03, 6.32, 49.03], [-0.82, 3.51, 49.16], [-0.23, 7.85, 48.49], [-3.86, 3.28, 48.57], [-10.78, 7.11, 48.15], [-0.93, 2.44, 47.69], [-3.52, 3.62, 46.87], [0.96, 6.26, 46.28], [-0.51, 2.92, 46.09], [1.24, 3.04, 45.86], [2.7, 6.27, 45.64], [-1.15, 4.38, 45.38], [-10.72, 8.04, 45.23], [-1.24, 1.69, 45.07], [-4.47, 3.14, 44.29], [-10.24, 8.31, 43.59], [0.26, 2.78, 42.81], [-4.09, 3.53, 42.63], [-2.36, 3.7, 42.4], [1.92, 2.74, 42.24], [-1.9, 0.93, 42.11], [-1.19, 2.51, 41.88], [-0.44, 8.41, 41.68], [-10.94, 7.81, 40.91], [-0.72, 2.71, 40.21], [-3.3, 3.35, 39.42], [-10.56, 8.2, 39.24], [1.34, 6.31, 39.01], [-1.65, 3.3, 38.86], [1.81, 3.54, 38.73], [-4.76, 3.07, 38.49], [-11.27, 6.92, 38.29], [-1.42, 2.21, 37.52], [-4.28, 3.27, 36.82], [-9.83, 8.02, 35.93], [-1.1, 2.59, 35.84], [0.62, 2.76, 35.57], [2.04, 5.87, 35.45], [-1.85, 4.09, 35.4], [-11.29, 7.75, 35.01], [-1.82, 1.3, 34.93], [-4.96, 2.72, 34.17], [-10.98, 7.92, 33.3], [-0.58, 2.51, 32.52], [-4.8, 3.13, 32.48], [-3.13, 3.36, 32.01], [1.09, 2.39, 32.01], [1.55, 6.79, 32.29], [-2.02, 2.07, 31.59], [1.68, 3.97, 31.51], [-11.88, 7.52, 30.61], [-9.85, 5.28, 50.31], [-8.35, 11.8, 49.6], [-6.76, 4.27, 48.23], [-8.14, 8.38, 49.03], [-10.99, 5.57, 49.16], [-10.4, 9.9, 48.49], [3.4, 5.34, 48.57], [-3.52, 9.16, 48.15], [-6.74, 10.66, 47.69], [3.74, 5.67, 46.87], [-9.22, 8.32, 46.28], [-6.32, 11.14, 46.09], [-8.93, 5.09, 45.86], [-7.47, 8.33, 45.64], [-11.33, 6.43, 45.38], [-7.82, 3.93, 45.23], [-7.05, 9.91, 45.07], [2.8, 5.19, 44.29], [-7.33, 4.2, 43.59], [-9.91, 4.84, 42.81], [3.18, 5.59, 42.63], [-8.17, 11.92, 42.4], [-8.26, 4.79, 42.24], [-7.71, 9.15, 42.11], [-7.0, 10.73, 41.88], [2.47, 4.3, 41.68], [-3.67, 9.86, 40.91], [-6.53, 10.93, 40.21], [-9.12, 11.57, 39.42], [-7.65, 4.09, 39.24], [-8.83, 8.37, 39.01], [-7.46, 11.52, 38.86], [-8.37, 5.6, 38.73], [2.51, 5.13, 38.49], [-4.0, 8.98, 38.29], [-7.24, 10.43, 37.52], [2.98, 5.33, 36.82], [-6.91, 3.89, 35.97], [-6.87, 10.83, 35.84], [-9.52, 4.8, 35.48], [-8.14, 7.99, 35.49], [-11.96, 6.17, 35.35], [-3.97, 9.77, 35.0], [-7.59, 9.55, 34.93], [2.4, 4.78, 34.13], [-7.77, 3.73, 33.32], [-5.86, 10.37, 32.12], [2.41, 5.26, 32.44], [-9.12, 11.74, 31.73], [-8.52, 4.39, 31.9], [-8.07, 8.88, 32.02], [-7.14, 9.96, 30.9], [-8.16, 6.18, 31.65], [-8.05, 4.22, 30.21]], "largest_force_eV_per_A": 0.046}, "notes_on_the_results": {"warnings": ["The slab of GeO₂ carries a field, by which its levels are put 0.55 eV higher at the interface than in its middle. The values are less sure for that.", "Alone, the slab of GeO₂ has states deep in its gap, as a face that isn't fully reconstructed does. Its bare levels, the dipole and the work may therefore be far from a real surface's, and so may the line-up where the crystals hardly bond.", "The joined cell has next to no gap in r²SCAN, so the offsets depend on how the states there are filled.", "The crystals have begun to react or mix, and the values include that. These atoms have lost at least half of their shortest bonds to their own crystal, and are bonded to the other: 1 O of GeO₂ (from Ge to Al).", "Alone, the slab of GeO₂ has rearranged, moving an atom of O by 2.0 Å. Its bare levels are that slab's, and the work is measured against it.", "The joined cell is the search's own, and wasn't started again from the lower bare film, so it may not be the lowest. A lower one would have a higher work, and could have another line-up and dipole.", "The comparison with measurements had each search's own bare slabs and joined cell, so it doesn't test a work that is found this way."]}, "run_times": ["structure search with the learned potential PET-MAD and D3 (250 atoms): 1,096 s on 16 vCPUs (AMD EPYC).", "r²SCAN+rVV10 potentials and edges of a bulk crystal in our DFT code, 2 runs (2 to 9 atoms): 4 to 8 s each on 16 vCPUs (AMD EPYC).", "HSE06 band edges of a bulk crystal in our DFT code, 2 runs (2 to 9 atoms): 9 to 15 s each on 16 vCPUs (AMD EPYC).", "r²SCAN+rVV10 relaxation of a slab in our DFT code, 3 runs (88 to 250 atoms): 51 to 1,020 s each on 16 vCPUs (AMD EPYC).", "r²SCAN+rVV10 single point of a slab in our DFT code (250 atoms): 276 s on 60 vCPUs (AMD EPYC).", "r²SCAN+rVV10 single point of a slab in our DFT code, 2 runs (88 to 162 atoms): 53 to 112 s each on 16 vCPUs (AMD EPYC).", "r²SCAN+rVV10 relaxation of the film that starts from the table's slab in our DFT code (162 atoms): 168 s on 16 vCPUs (Intel Xeon).", "r²SCAN+rVV10 single point of the film that starts from the table's slab in our DFT code (162 atoms): 243 s on 16 vCPUs (Intel Xeon).", "HSE06 band edges of AlSb, at listed points and over the zone, in our DFT code (2 atoms): 10 s on 16 vCPUs (AMD EPYC).", "HSE06 band edges of GeO₂, at listed points and over the zone, in our DFT code (9 atoms): 12 s on 16 vCPUs (Intel Xeon)."]}